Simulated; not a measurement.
{"formula": "Cs2NaCmCl6", "space_group": "Fm-3m", "property": "Bader charges", "method": {"name": "r²SCAN+rVV10, with Bader's analysis of the density", "program": "our DFT code", "known_error": "In our tests on over 100 crystals, our DFT code's and VASP's mean charges of an element differed by 0.01 e in the median, and by about 0.3 e at most, in perchlorates, where our DFT code's match a calculation with all the electrons."}, "notes": ["A Bader charge is not an oxidation state: in a salt it's usually smaller, and in an alloy it also counts how the atoms share the space.", "Our own script averages the atoms' charges, and gives any maximum of the density on a bond between two like atoms of a non-metal or metalloid to those atoms.", "The values leave out spin–orbit coupling.", "The remaining notes are on the crystal's structure and ground state.", "Nearly all the compounds of Cm from which the hull is built are copies of like elements' compounds, so a missing competing phase is likelier than usual.", "The gap of a halide in r²SCAN+rVV10 is typically 25 to 35% too narrow, by our tests.", "With spin–orbit coupling a gap in r²SCAN+rVV10 is usually too narrow, so it needn't be nearer the real one than the gap without.", "r²SCAN+rVV10 can choose the wrong magnetic order, or give one to a crystal that really has none."], "caution": "The crystal's structure or ground state is in some doubt; see the notes after the results.", "structure": {"cell": {"a": 10.753}, "sites": [["Cs", "8c", 0.25, 0.25, 0.25], ["Na", "4a", 0, 0, 0], ["Cm", "4b", 0.5, 0.5, 0.5], ["Cl", "24e", 0.2507, 0, 0]], "relaxed_in": "r²SCAN+rVV10", "starting_structure": "a guess, made by putting other elements into another crystal's structure, with its cell estimated from like compounds, by learned potentials and a fit to DFT's volumes"}, "values": {"mean_charges_e": {"Cs": 0.89, "Na": 0.88, "Cm": 2.03, "Cl": -0.78}, "mean_basin_volumes_Å3": {"Cs": 39.5, "Na": 8.5, "Cm": 18.6, "Cl": 34.1}}, "ground_state": {"method": "r²SCAN+rVV10", "program": "our DFT code", "energy_above_hull_meV_per_atom": 0, "magnetic_order": "ferromagnetic", "kind_of_order_is_decided_in_this_method": false}, "notes_on_the_results": {"notes": ["The remaining notes are on the crystal's structure and ground state.", "The magnetic order is undecided, since the lowest states are too close to rank with confidence. The spins lie 7.6 Å or more apart and hardly couple, so they would be paramagnetic at all but the lowest temperatures."]}, "run_times": {"this_property": ["Our DFT code, r²SCAN+rVV10 single point with Bader charges (10 atoms, 128 k-points, spin-polarised): 72 s on 4 vCPUs (Intel Xeon)."]}}